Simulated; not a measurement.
{"material": "R-3m Al₄C₃(0001) on Pna2₁ MgGeN₂(010)", "family": "junctions of semiconductors and insulators", "design": {"substrate": "MgGeN2", "film": "Al4C3", "fit": 1}, "method": "One abrupt interface between two stoichiometric slabs in vacuum, at 0 K, with the film strained to the substrate. Indices are on the axes of each space group's standard setting. Each crystal was relaxed beforehand in r²SCAN+rVV10 in VASP. The learned potential PET-MAD ranked its faces and endings, and with D3 chose the arrangement, and but for magnetic metals and some other magnets set the film's thinning and inner displacements and each slab's far face, which DFT holds as they are. r²SCAN+rVV10 in our DFT code (PAW, 480 eV, dipole correction) relaxed up to 6 Å on each side of the interface, and the same atoms of each slab alone, for up to three pairs of endings. The values are those of the pair with the highest work of separation less the cost of its two cuts, which is the potential's less what the bare slabs gain in DFT. Band edges are those of the unstrained bulk crystals in HSE06, plus any spin–orbit shift from r²SCAN in VASP, lined up by the atoms' potentials in each slab's middle, and followed to the interface along any field there.", "check_against_measurements": {"summary": "The valence offsets were compared with published measurements on 103 pairs, whatever face was measured, and the conduction offsets on 40, many of them derived from measured gaps. They were 0.91 and 0.93 eV off (root mean square). Half of the valence offsets were within 0.38 eV, but 19 missed by over 1 eV, and the worst by 3.9 eV. Sorted afterwards, those with a face that is said to be made neutral by a partly filled plane, or with a warning of a field, did no better than predicting no change, and those with a gap of over 6 eV were about 1.2 eV off. The work and the dipole are unchecked. About a fifth of the library was added after this comparison: most of its magnets, ordered alloys and semimetals, every crystal of over 24 atoms, and those with Pr, Nd or a noble gas.", "properties": {"valence offset": {"bar": "missed, with a mean error in a change of 0.92 eV, against a bar of 0.35 and 1.76 for predicting no change", "least_change_taken_as_resolved": "0.95 eV"}, "conduction offset": {"bar": "missed, with a mean error in a change of 0.70 eV, against a bar of 0.35 and 1.42 for predicting no change", "least_change_taken_as_resolved": "0.95 eV"}}}, "known_limit": "Our DFT code often warns that a k-mesh, which is shifted off Γ, lacks the crystal's symmetry. For 107 bulk crystals with that warning, the HSE06 gaps were within 0.1 eV of VASP's. Its effect on the slabs is untested.", "warnings": ["Nothing tests how far the two crystals would react in time, or whether this interface could be grown. Other faces, endings or oxygen contents can give very different values."], "substrate": {"formula": "MgGeN2", "space_group": "Pna2_1", "lattice_lengths_A": [5.491, 6.593, 5.162], "face": "(010)", "cells_in_the_ending": 1, "outer_planes_before_relaxing": "MgGeN₂, MgGeN₂ at 1.8 Å", "on_the_relaxed_bare_face": "each element's outermost atom lies at a depth of 0.0 Å for N, 0.2 Å for Mg and 0.4 Å for Ge", "hse06_gap_eV": 4.17, "r2scan_rvv10_gap_without_spin_orbit_coupling_eV": 3.33, "spin_orbit_coupling_included": true, "bare_ionisation_energy_eV": 6.53, "bare_electron_affinity_eV": 2.37}, "film": {"formula": "Al4C3", "space_group": "R-3m", "lattice_lengths_A": [3.33, 3.33, 24.898], "face": "(0001)", "cells_in_the_ending": 1, "outer_planes_before_relaxing": "Al, C at 0.3 Å, Al at 2.2 Å", "on_the_relaxed_bare_face": "each element's outermost atom lies at a depth of 0.0 Å for Al and 0.2 Å for C", "note": "The lattice lengths are the unstrained crystal's, and the bare levels the strained film's.", "hse06_gap_eV": 2.14, "r2scan_rvv10_gap_without_spin_orbit_coupling_eV": 1.67, "spin_orbit_coupling_included": false, "bare_ionisation_energy_eV": 4.54, "bare_electron_affinity_eV": 2.4}, "fit": "6 cells of Al₄C₃(0001) on 2 of MgGeN₂(010), with [10-10] along [100], in 56.7 Å² and 222 atoms; the film is strained by +3.3% and −4.8% in the plane and +0.3% along its normal", "values": {"valence_offset_eV": 1.58, "conduction_offset_eV": -0.44, "work_of_separation_J_per_m2": 1.36, "shortest_distance_across_A": 1.93, "interface_dipole_eV": -0.41, "alignment": "straddling (type I), with the lower conduction edge in Al₄C₃ and the higher valence edge in Al₄C₃"}, "standard_errors": {"work_of_separation_J_per_m2": 0.02, "valence_offset_eV": 0.05, "conduction_offset_eV": 0.05, "interface_dipole_eV": 0.04, "shortest_distance_across_A": 0.02}, "definitions": {"valence_offset_eV": "The film's valence edge less the substrate's.", "conduction_offset_eV": "The film's conduction edge less the substrate's.", "work_of_separation_J_per_m2": "The energy to part the interface into two relaxed slabs, with the film still strained.", "shortest_distance_across_A": "The shortest distance between an atom of the substrate and one of the film.", "interface_dipole_eV": "How far joining raises the film's levels against the substrate's, from where a common vacuum level puts them.", "standard_errors": "Rough allowances for tied endings, a field in a slab, charge in r²SCAN's bands or a semimetal's gap on the k-mesh. They aren't statistical, and leave out the method's own error."}, "search": ["the learned potential PET-MAD, with D3's dispersion, relaxed 32 placings of 2 pairs of endings, and has a work of separation of 1.34 J/m² for this one", "MgGeN₂ ends, before relaxing and in one cell of its face, in MgGeN₂, MgGeN₂ at 1.8 Å", "Al₄C₃ ends, before relaxing and in one cell of its face, in Al, C at 0.3 Å, Al at 2.2 Å"], "other_endings": ["in the same DFT with MgGeN₂ ending in another arrangement of the same planes, which ranks 0.07 J/m² behind: valence offset +1.47 eV, conduction offset −0.55 eV, dipole −0.49 eV and work of separation 1.40 J/m², with a bare ionisation energy of 6.50 eV for MgGeN₂ and Al–N nearest across (its joined cell's furthest atom, of Al, moved 0.72 Å)", "another pair of endings ties with the first, in this ranking or in the potential's alone, so its values could have come first"], "bonding": "shortest distance across 1.93 Å (Al–N, the film's atom first); contacts within 1.17 times their covalent radii and 0.7 Å of both atoms' shortest: Al–N 5.3 per nm² at 1.93–1.96 Å, C–Ge 1.8 per nm² at 2.15 Å, C–Mg 1.8 per nm² at 2.42 Å, Al–Mg 1.8 per nm² at 2.79 Å", "structure": {"cell_A": [[0.0, 5.491, 0.0], [-10.324, 0.0, 0.0], [0.0, 0.0, 57.6]], "symbols": "N Ge Mg N N Mg Ge N N Ge Mg N N Mg Ge N N Ge Mg N N Mg Ge N N Ge Mg N N Mg Ge N N Ge Mg N N Mg Ge N N Ge Mg N N Mg Ge N N Ge Mg N N Mg Ge N N Ge Mg N N Mg Ge N N Ge Mg N N Mg Ge N N Ge Mg N N Mg Ge N N Ge Mg N N Mg Ge N N Ge Mg N N Mg Ge N Al C Al C Al C Al Al C Al C Al C Al Al C Al C Al C Al Al C Al C Al C Al Al C Al C Al C Al Al C Al C Al C Al Al C Al C Al C Al Al C Al C Al C Al Al C Al C Al C Al Al C Al C Al C Al Al C Al C Al C Al Al C Al C Al C Al Al C Al C Al C Al Al C Al C Al C Al Al C Al C Al C Al Al C Al C Al C Al Al C Al C Al C Al Al C Al C Al C Al", "substrate_atoms": 96, "positions_from_the_learned_potential_A": [[-2.08, 2.25, 7.07], [-2.7, 0.68, 7.51], [-0.08, 2.25, 7.23], [-4.45, 0.36, 7.35], [-1.88, 5.14, 8.75], [-2.59, 3.25, 8.8], [-0.02, 5.09, 8.86], [-4.69, 3.3, 8.96], [-4.67, 0.56, 10.38], [-0.05, 2.35, 10.49], [-2.58, 0.47, 10.55], [-1.9, 2.43, 10.61], [-4.48, 3.08, 12.03], [-0.0, 5.02, 12.14], [-2.62, 3.15, 12.15], [-2.09, 4.94, 12.27], [-2.09, 2.2, 13.67], [-2.62, 0.4, 13.79], [-0.0, 2.28, 13.81], [-4.48, 0.33, 13.91], [-1.9, 5.16, 15.33], [-2.58, 3.21, 15.43], [-0.04, 5.09, 15.45], [-4.67, 3.3, 15.57], [-4.67, 0.55, 16.97], [-0.04, 2.34, 17.09], [-2.58, 0.47, 17.1], [-1.9, 2.42, 17.21], [-4.48, 3.08, 18.62], [-0.0, 5.02, 18.73], [-2.62, 3.15, 18.75], [-2.09, 4.94, 18.86], [-2.09, 2.2, 20.27], [-2.62, 0.4, 20.38], [-0.0, 2.28, 20.4], [-4.48, 0.32, 20.49], [-1.88, 5.17, 21.91], [-2.54, 3.22, 22.05], [-0.03, 5.11, 22.07], [-4.65, 3.31, 22.18], [-4.65, 0.57, 23.45], [-10.31, 2.38, 23.7], [-2.61, 0.5, 23.62], [-1.85, 2.39, 23.91], [-4.51, 2.85, 25.25], [-0.35, 5.1, 25.35], [-2.69, 3.14, 25.37], [-2.45, 4.94, 25.33], [-7.24, 2.25, 7.07], [-7.86, 0.68, 7.51], [-5.24, 2.25, 7.23], [-9.62, 0.36, 7.35], [-7.04, 5.14, 8.75], [-7.75, 3.25, 8.8], [-5.18, 5.09, 8.86], [-9.85, 3.3, 8.96], [-9.84, 0.56, 10.38], [-5.21, 2.35, 10.49], [-7.74, 0.47, 10.55], [-7.06, 2.43, 10.61], [-9.64, 3.08, 12.03], [-5.16, 5.02, 12.14], [-7.78, 3.15, 12.15], [-7.25, 4.94, 12.27], [-7.25, 2.2, 13.67], [-7.78, 0.4, 13.79], [-5.16, 2.28, 13.81], [-9.64, 0.33, 13.91], [-7.06, 5.16, 15.33], [-7.74, 3.21, 15.43], [-5.2, 5.09, 15.45], [-9.84, 3.3, 15.57], [-9.84, 0.55, 16.97], [-5.2, 2.34, 17.09], [-7.74, 0.47, 17.1], [-7.06, 2.42, 17.21], [-9.64, 3.08, 18.62], [-5.16, 5.02, 18.73], [-7.78, 3.15, 18.75], [-7.25, 4.94, 18.86], [-7.25, 2.2, 20.27], [-7.78, 0.4, 20.38], [-5.16, 2.28, 20.4], [-9.63, 0.34, 20.53], [-7.07, 5.15, 21.92], [-7.77, 3.21, 21.98], [-5.22, 5.08, 22.01], [-9.87, 3.31, 22.14], [-9.85, 0.57, 23.64], [-5.21, 2.3, 23.64], [-7.72, 0.47, 23.76], [-7.06, 2.38, 23.76], [-9.54, 3.34, 25.07], [-4.81, 5.03, 25.23], [-7.75, 3.44, 25.07], [-6.89, 4.95, 25.35], [-9.77, 2.93, 50.53], [-9.77, 4.83, 50.28], [-9.77, 4.79, 48.34], [-9.77, 2.99, 47.33], [-1.17, 3.93, 46.34], [-1.17, 3.9, 44.43], [-9.77, 3.05, 44.09], [-1.17, 3.88, 42.28], [-9.77, 3.04, 41.93], [-9.77, 2.99, 40.02], [-1.17, 3.93, 39.02], [-1.17, 2.12, 38.03], [-1.17, 2.07, 36.11], [-1.17, 3.97, 35.77], [-2.89, 4.8, 33.96], [-1.17, 3.95, 33.61], [-1.22, 3.91, 31.7], [-9.79, 4.85, 30.76], [-9.76, 3.01, 29.91], [-9.75, 3.05, 28.04], [-8.1, 2.17, 27.73], [-2.89, 2.93, 50.53], [-2.89, 4.83, 50.28], [-2.89, 4.79, 48.34], [-2.89, 2.99, 47.33], [-4.61, 3.93, 46.34], [-4.61, 3.9, 44.43], [-2.89, 3.05, 44.09], [-4.61, 3.88, 42.28], [-2.89, 3.04, 41.93], [-2.89, 2.99, 40.02], [-4.61, 3.93, 39.02], [-4.61, 2.12, 38.03], [-4.61, 2.07, 36.11], [-4.61, 3.97, 35.77], [-6.33, 4.8, 33.96], [-4.61, 3.95, 33.61], [-4.6, 3.97, 31.66], [-2.91, 4.86, 30.63], [-2.94, 3.08, 29.56], [-2.83, 3.04, 27.53], [-1.05, 2.19, 27.68], [-1.17, 0.18, 50.53], [-1.17, 2.08, 50.28], [-1.17, 2.04, 48.34], [-1.17, 0.24, 47.33], [-2.89, 1.18, 46.34], [-2.89, 1.15, 44.43], [-1.17, 0.31, 44.09], [-2.89, 1.14, 42.28], [-1.17, 0.29, 41.93], [-1.17, 0.25, 40.02], [-2.89, 1.18, 39.02], [-2.89, 4.86, 38.03], [-2.89, 4.81, 36.11], [-2.89, 1.22, 35.77], [-4.61, 2.05, 33.96], [-2.89, 1.21, 33.61], [-2.93, 1.2, 31.67], [-1.22, 2.11, 30.72], [-1.22, 0.3, 29.75], [-1.08, 0.29, 27.81], [-9.7, 4.92, 27.99], [-6.33, 2.93, 50.53], [-6.33, 4.83, 50.28], [-6.33, 4.79, 48.34], [-6.33, 2.99, 47.33], [-8.05, 3.93, 46.34], [-8.05, 3.9, 44.43], [-6.33, 3.05, 44.09], [-8.05, 3.88, 42.28], [-6.33, 3.04, 41.93], [-6.33, 2.99, 40.02], [-8.05, 3.93, 39.02], [-8.05, 2.12, 38.03], [-8.05, 2.07, 36.11], [-8.05, 3.97, 35.77], [-9.77, 4.8, 33.96], [-8.05, 3.95, 33.61], [-8.01, 3.91, 31.73], [-6.29, 4.88, 30.73], [-6.32, 3.11, 29.66], [-6.4, 3.07, 27.73], [-4.74, 2.23, 27.1], [-4.61, 0.18, 50.53], [-4.61, 2.08, 50.28], [-4.61, 2.04, 48.34], [-4.61, 0.24, 47.33], [-6.33, 1.18, 46.34], [-6.33, 1.15, 44.43], [-4.61, 0.31, 44.09], [-6.33, 1.14, 42.28], [-4.61, 0.29, 41.93], [-4.61, 0.25, 40.02], [-6.33, 1.18, 39.02], [-6.33, 4.86, 38.03], [-6.33, 4.81, 36.11], [-6.33, 1.22, 35.77], [-8.05, 2.05, 33.96], [-6.33, 1.21, 33.61], [-6.28, 1.21, 31.7], [-4.6, 2.14, 30.61], [-4.65, 0.35, 29.51], [-4.65, 0.29, 27.54], [-2.8, 5.08, 27.23], [-8.05, 0.18, 50.53], [-8.05, 2.08, 50.28], [-8.05, 2.04, 48.34], [-8.05, 0.24, 47.33], [-9.77, 1.18, 46.34], [-9.77, 1.15, 44.43], [-8.05, 0.31, 44.09], [-9.77, 1.14, 42.28], [-8.05, 0.29, 41.93], [-8.05, 0.25, 40.02], [-9.77, 1.18, 39.02], [-9.77, 4.86, 38.03], [-9.77, 4.81, 36.11], [-9.77, 1.22, 35.77], [-1.17, 2.05, 33.96], [-9.77, 1.21, 33.61], [-9.78, 1.13, 31.74], [-8.03, 2.12, 30.82], [-7.96, 0.33, 29.86], [-8.06, 0.32, 28.0], [-6.53, 4.97, 27.26]], "relaxed_positions_A": [[-2.08, 2.25, 7.07], [-2.7, 0.68, 7.51], [-0.08, 2.25, 7.23], [-4.45, 0.36, 7.35], [-1.88, 5.14, 8.75], [-2.59, 3.25, 8.8], [-0.02, 5.09, 8.86], [-4.69, 3.3, 8.96], [-4.67, 0.56, 10.38], [-0.05, 2.35, 10.49], [-2.58, 0.47, 10.55], [-1.9, 2.43, 10.61], [-4.48, 3.08, 12.03], [-0.0, 5.02, 12.14], [-2.62, 3.15, 12.15], [-2.09, 4.94, 12.27], [-2.09, 2.2, 13.67], [-2.62, 0.4, 13.79], [-0.0, 2.28, 13.81], [-4.48, 0.33, 13.91], [-1.9, 5.16, 15.33], [-2.58, 3.21, 15.43], [-0.04, 5.09, 15.45], [-4.67, 3.3, 15.57], [-4.67, 0.55, 16.97], [-0.04, 2.34, 17.09], [-2.58, 0.47, 17.1], [-1.9, 2.42, 17.21], [-4.48, 3.08, 18.62], [-0.0, 5.02, 18.73], [-2.62, 3.15, 18.75], [-2.09, 4.94, 18.86], [-2.09, 2.2, 20.27], [-2.62, 0.4, 20.38], [-0.0, 2.28, 20.4], [-4.48, 0.32, 20.48], [-1.88, 5.17, 21.91], [-2.54, 3.21, 22.07], [-0.03, 5.11, 22.07], [-4.65, 3.3, 22.18], [-4.63, 0.57, 23.45], [-10.3, 2.38, 23.71], [-2.6, 0.51, 23.63], [-1.83, 2.39, 23.93], [-4.51, 2.84, 25.26], [-0.35, 5.11, 25.36], [-2.69, 3.13, 25.4], [-2.45, 4.94, 25.34], [-7.24, 2.25, 7.07], [-7.86, 0.68, 7.51], [-5.24, 2.25, 7.23], [-9.62, 0.36, 7.35], [-7.04, 5.14, 8.75], [-7.75, 3.25, 8.8], [-5.18, 5.09, 8.86], [-9.85, 3.3, 8.96], [-9.84, 0.56, 10.38], [-5.21, 2.35, 10.49], [-7.74, 0.47, 10.55], [-7.06, 2.43, 10.61], [-9.64, 3.08, 12.03], [-5.16, 5.02, 12.14], [-7.78, 3.15, 12.15], [-7.25, 4.94, 12.27], [-7.25, 2.2, 13.67], [-7.78, 0.4, 13.79], [-5.16, 2.28, 13.81], [-9.64, 0.33, 13.91], [-7.06, 5.16, 15.33], [-7.74, 3.21, 15.43], [-5.2, 5.09, 15.45], [-9.84, 3.3, 15.57], [-9.84, 0.55, 16.97], [-5.2, 2.34, 17.09], [-7.74, 0.47, 17.1], [-7.06, 2.42, 17.21], [-9.64, 3.08, 18.62], [-5.16, 5.02, 18.73], [-7.78, 3.15, 18.75], [-7.25, 4.94, 18.86], [-7.25, 2.2, 20.27], [-7.78, 0.4, 20.38], [-5.16, 2.28, 20.4], [-9.64, 0.34, 20.52], [-7.08, 5.15, 21.92], [-7.77, 3.21, 21.99], [-5.21, 5.08, 22.01], [-9.87, 3.3, 22.14], [-9.85, 0.57, 23.64], [-5.21, 2.3, 23.65], [-7.72, 0.47, 23.77], [-7.06, 2.38, 23.76], [-9.53, 3.35, 25.08], [-4.79, 5.04, 25.24], [-7.72, 3.43, 25.08], [-6.86, 4.96, 25.35], [-9.78, 2.94, 50.55], [-9.78, 4.84, 50.3], [-9.78, 4.8, 48.36], [-9.78, 3.0, 47.35], [-1.18, 3.94, 46.36], [-1.18, 3.91, 44.45], [-9.78, 3.06, 44.11], [-1.18, 3.89, 42.29], [-9.78, 3.05, 41.95], [-9.78, 3.0, 40.04], [-1.18, 3.94, 39.04], [-1.18, 2.13, 38.05], [-1.18, 2.08, 36.13], [-1.18, 3.98, 35.79], [-2.9, 4.81, 33.97], [-1.18, 3.96, 33.63], [-1.23, 3.92, 31.72], [-9.8, 4.85, 30.79], [-9.77, 3.01, 29.92], [-9.76, 3.04, 28.06], [-8.12, 2.16, 27.71], [-2.9, 2.94, 50.55], [-2.9, 4.84, 50.3], [-2.9, 4.8, 48.36], [-2.9, 3.0, 47.35], [-4.62, 3.94, 46.36], [-4.62, 3.91, 44.45], [-2.9, 3.06, 44.11], [-4.62, 3.89, 42.29], [-2.9, 3.05, 41.95], [-2.9, 3.0, 40.04], [-4.62, 3.94, 39.04], [-4.62, 2.13, 38.05], [-4.62, 2.08, 36.13], [-4.62, 3.98, 35.79], [-6.34, 4.81, 33.97], [-4.62, 3.96, 33.63], [-4.61, 3.97, 31.68], [-2.91, 4.87, 30.64], [-2.95, 3.09, 29.57], [-2.83, 3.04, 27.54], [-1.05, 2.19, 27.68], [-1.18, 0.19, 50.55], [-1.18, 2.09, 50.3], [-1.18, 2.05, 48.36], [-1.18, 0.25, 47.35], [-2.9, 1.19, 46.36], [-2.9, 1.16, 44.45], [-1.18, 0.32, 44.11], [-2.9, 1.15, 42.29], [-1.18, 0.3, 41.95], [-1.18, 0.26, 40.04], [-2.9, 1.19, 39.04], [-2.9, 4.87, 38.05], [-2.9, 4.82, 36.13], [-2.9, 1.23, 35.79], [-4.62, 2.06, 33.97], [-2.9, 1.22, 33.63], [-2.93, 1.21, 31.68], [-1.23, 2.11, 30.73], [-1.22, 0.31, 29.75], [-1.07, 0.29, 27.81], [-9.7, 4.9, 27.96], [-6.34, 2.94, 50.55], [-6.34, 4.84, 50.3], [-6.34, 4.8, 48.36], [-6.34, 3.0, 47.35], [-8.06, 3.94, 46.36], [-8.06, 3.91, 44.45], [-6.34, 3.06, 44.11], [-8.06, 3.89, 42.29], [-6.34, 3.05, 41.95], [-6.34, 3.0, 40.04], [-8.06, 3.94, 39.04], [-8.06, 2.13, 38.05], [-8.06, 2.08, 36.13], [-8.06, 3.98, 35.79], [-9.78, 4.81, 33.97], [-8.06, 3.96, 33.63], [-8.02, 3.91, 31.75], [-6.3, 4.88, 30.73], [-6.32, 3.11, 29.66], [-6.41, 3.06, 27.74], [-4.74, 2.23, 27.11], [-4.62, 0.19, 50.55], [-4.62, 2.09, 50.3], [-4.62, 2.05, 48.36], [-4.62, 0.25, 47.35], [-6.34, 1.19, 46.36], [-6.34, 1.16, 44.45], [-4.62, 0.32, 44.11], [-6.34, 1.15, 42.29], [-4.62, 0.3, 41.95], [-4.62, 0.26, 40.04], [-6.34, 1.19, 39.04], [-6.34, 4.87, 38.05], [-6.34, 4.82, 36.13], [-6.34, 1.23, 35.79], [-8.06, 2.06, 33.97], [-6.34, 1.22, 33.63], [-6.3, 1.21, 31.72], [-4.61, 2.15, 30.62], [-4.66, 0.36, 29.51], [-4.65, 0.29, 27.54], [-2.8, 5.07, 27.23], [-8.06, 0.19, 50.55], [-8.06, 2.09, 50.3], [-8.06, 2.05, 48.36], [-8.06, 0.25, 47.35], [-9.78, 1.19, 46.36], [-9.78, 1.16, 44.45], [-8.06, 0.32, 44.11], [-9.78, 1.15, 42.29], [-8.06, 0.3, 41.95], [-8.06, 0.26, 40.04], [-9.78, 1.19, 39.04], [-9.78, 4.87, 38.05], [-9.78, 4.82, 36.13], [-9.78, 1.23, 35.79], [-1.18, 2.06, 33.97], [-9.78, 1.22, 33.63], [-9.78, 1.12, 31.76], [-8.03, 2.12, 30.82], [-7.97, 0.34, 29.85], [-8.07, 0.32, 27.99], [-6.52, 4.96, 27.25]], "largest_force_eV_per_A": 0.043}, "run_times": ["structure search with the learned potential PET-MAD and D3 (222 atoms): 668 s on 16 vCPUs (AMD EPYC).", "r²SCAN+rVV10 potentials and edges of a bulk crystal in our DFT code, 2 runs (7 to 16 atoms): 5 to 9 s each on 16 vCPUs (AMD EPYC).", "HSE06 band edges of a bulk crystal in our DFT code, 2 runs (7 to 16 atoms): 14 to 17 s each on 16 vCPUs (AMD EPYC).", "r²SCAN+rVV10 relaxation of a slab in our DFT code, 5 runs (96 to 222 atoms): 96 to 898 s each on 16 vCPUs (Intel Xeon).", "r²SCAN+rVV10 single point of a slab in our DFT code, 5 runs (96 to 222 atoms): 75 to 264 s each on 16 vCPUs (Intel Xeon)."]}